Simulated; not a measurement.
{"formula": "Sr3PtGa10O20", "space_group": "C2/m", "property": "Bader charges", "method": {"name": "r²SCAN, with Bader's analysis of the density", "program": "our DFT code", "known_error": "In our tests on over 100 crystals, our DFT code's and VASP's mean charges of an element differed by 0.01 e in the median, and by about 0.3 e at most, in perchlorates, where our DFT code's match a calculation with all the electrons."}, "notes": ["Sites are numbered by element in the order of the structure's list, and are given only where an element's atoms differ by 0.05 e or more.", "A Bader charge is not an oxidation state: in a salt it's usually smaller, and in an alloy it also counts how the atoms share the space.", "Our own script averages the atoms' charges, and gives any maximum of the density on a bond between two like atoms of a non-metal or metalloid to those atoms.", "The values leave out spin–orbit coupling.", "The remaining notes are on the crystal's structure and ground state.", "In our tests on compounds of Rh, Ir, Pd, Pt or Au with oxygen or a halogen, the gap in r²SCAN was typically 30 to 50% narrower than HSE06's, which may itself be too wide."], "structure": {"cell": {"a": 15.5, "b": 11.626, "c": 5.178, "beta": 108.96}, "sites": [["Sr", "2a", 0, 0, 0], ["Sr", "4i", 0.2746, 0, 0.2929], ["Pt", "2b", 0, 0.5, 0], ["Ga", "4h", 0, 0.3664, 0.5], ["Ga", "8j", 0.1386, 0.283, 0.1673], ["Ga", "8j", 0.1424, 0.136, 0.6543], ["O", "4i", 0.0946, 0, 0.4933], ["O", "4i", 0.4327, 0, 0.5993], ["O", "8j", 0.0756, 0.3813, 0.8865], ["O", "8j", 0.08, 0.2522, 0.4223], ["O", "8j", 0.1409, 0.1404, 0.009], ["O", "8j", 0.2406, 0.3627, 0.3498]], "relaxed_in": "r²SCAN", "starting_structure": "a guess, made by putting other elements into another crystal's structure, and relaxing or resizing it with learned potentials"}, "values": {"mean_charges_e": {"Sr": 1.68, "Pt": 1.61, "Ga": 1.95, "O": -1.31}, "charges_of_unlike_sites_e": {"Ga1": 2.02, "Ga2": 1.94, "Ga3": 1.92, "O1": -1.36, "O2": -1.2, "O3": -1.19, "O4": -1.33, "O5": -1.37, "O6": -1.36}, "mean_basin_volumes_Å3": {"Sr": 18.2, "Pt": 12.4, "Ga": 8.4, "O": 14.5}}, "ground_state": {"method": "r²SCAN", "program": "our DFT code", "energy_above_hull_meV_per_atom": 0, "magnetic_order": "none"}, "run_times": {"this_property": ["Our DFT code, r²SCAN single point with Bader charges (34 atoms, 105 k-points): 27 s on 16 vCPUs (AMD EPYC)."]}}